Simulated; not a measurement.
{"formula": "NbS4", "space_group": "C2/c", "property": "infrared spectrum", "method": {"name": "r²SCAN+rVV10, from the harmonic vibrations at Γ and the Born charges, with the response to a field in r²SCAN", "program": "dft", "known_error": "In our tests of r²SCAN on 200 measured infrared and Raman lines of 41 crystals, half of the frequencies were within 1.6% and nine in ten within 7%, soft ones worst, but no intensity was compared with a measurement."}, "notes": ["By symmetry, the optical modes are 15Ag + 15Bg, seen in Raman spectra alone; and 14Au + 13Bu, seen in infrared spectra alone.", "Only a few kinds of bond are examined in naming a mode's motion, so it may also stretch others.", "The lines are at their harmonic, transverse frequencies. Stability away from Γ wasn't calculated. Intensities are areas, averaged over directions and for a mole of the formula as it's written. A relative one has the largest as 100, and is null where symmetry forbids the line. Brackets give the direction of the field that is absorbed. Only the main shares of the kinetic energy are given."], "caution": "The crystal's structure or ground state is in some doubt; see the notes after the results.", "values": {"infrared_active_lines": 27, "strongest_line_cm-1": 329, "its_intensity_km_per_mol": 164, "total_intensity_km_per_mol": 265, "highest_polar_longitudinal_frequency_cm-1": 535, "lines": [{"frequency_cm-1": 43, "symmetry": "Bg", "relative_intensity": null, "raman_active": true, "kinetic_energy": "S 100%", "motion": "shifts S₂ groups"}, {"frequency_cm-1": 74, "symmetry": "Ag", "relative_intensity": null, "raman_active": true, "kinetic_energy": "S 67%, Nb 33%", "motion": "shifts S₂ groups"}, {"frequency_cm-1": 77, "symmetry": "Bu (⊥ b)", "relative_intensity": 0, "raman_active": false, "kinetic_energy": "S 56%, Nb 44%"}, {"frequency_cm-1": 80, "symmetry": "Au (∥ b)", "relative_intensity": 0, "raman_active": false, "kinetic_energy": "S 73%, Nb 27%", "motion": "shifts S₂ groups"}, {"frequency_cm-1": 84, "symmetry": "Bg", "relative_intensity": null, "raman_active": true, "kinetic_energy": "S 62%, Nb 38%"}, {"frequency_cm-1": 89, "symmetry": "Bu (⊥ b)", "relative_intensity": 0, "raman_active": false, "kinetic_energy": "S 99%", "motion": "shifts S₂ groups"}, {"frequency_cm-1": 111, "symmetry": "Ag", "relative_intensity": null, "raman_active": true, "kinetic_energy": "S 100%", "motion": "shifts S₂ groups"}, {"frequency_cm-1": 129, "symmetry": "Au (∥ b)", "relative_intensity": 0, "raman_active": false, "kinetic_energy": "S 75%, Nb 25%"}, {"frequency_cm-1": 137, "symmetry": "Au (∥ b)", "relative_intensity": 0, "raman_active": false, "kinetic_energy": "S 52%, Nb 48%"}, {"frequency_cm-1": 140, "symmetry": "Bg", "relative_intensity": null, "raman_active": true, "kinetic_energy": "S 79%, Nb 21%"}, {"frequency_cm-1": 141, "symmetry": "Bg", "relative_intensity": null, "raman_active": true, "kinetic_energy": "S 79%, Nb 21%"}, {"frequency_cm-1": 142, "symmetry": "Bu (⊥ b)", "relative_intensity": 0, "raman_active": false, "kinetic_energy": "S 88%", "motion": "shifts S₂ groups"}, {"frequency_cm-1": 149, "symmetry": "Au (∥ b)", "relative_intensity": 0, "raman_active": false, "kinetic_energy": "S 86%"}, {"frequency_cm-1": 166, "symmetry": "Ag", "relative_intensity": null, "raman_active": true, "kinetic_energy": "S 67%, Nb 33%"}, {"frequency_cm-1": 172, "symmetry": "Bg", "relative_intensity": null, "raman_active": true, "kinetic_energy": "S 73%, Nb 27%", "motion": "shifts S₂ groups"}, {"frequency_cm-1": 177, "symmetry": "Ag", "relative_intensity": null, "raman_active": true, "kinetic_energy": "S 66%, Nb 34%", "motion": "shifts S₂ groups"}, {"frequency_cm-1": 198, "symmetry": "Ag", "relative_intensity": null, "raman_active": true, "kinetic_energy": "S 69%, Nb 31%", "motion": "shifts S₂ groups"}, {"frequency_cm-1": 205, "symmetry": "Ag", "relative_intensity": null, "raman_active": true, "kinetic_energy": "S 90%", "motion": "shifts S₂ groups"}, {"frequency_cm-1": 214, "symmetry": "Bg", "relative_intensity": null, "raman_active": true, "kinetic_energy": "S 95%"}, {"frequency_cm-1": 218, "symmetry": "Au (∥ b)", "relative_intensity": 0, "raman_active": false, "kinetic_energy": "S 94%", "motion": "shifts S₂ groups"}, {"frequency_cm-1": 220, "symmetry": "Bu (⊥ b)", "relative_intensity": 13, "raman_active": false, "kinetic_energy": "S 93%", "motion": "stretches Nb–S"}, {"frequency_cm-1": 221, "symmetry": "Au (∥ b)", "relative_intensity": 0, "raman_active": false, "kinetic_energy": "S 97%", "motion": "turns S₂ groups"}, {"frequency_cm-1": 224, "symmetry": "Bu (⊥ b)", "relative_intensity": 7, "raman_active": false, "kinetic_energy": "S 91%", "motion": "stretches Nb–S"}, {"frequency_cm-1": 230, "symmetry": "Ag", "relative_intensity": null, "raman_active": true, "kinetic_energy": "S 91%", "motion": "turns S₂ groups"}, {"frequency_cm-1": 241, "symmetry": "Bg", "relative_intensity": null, "raman_active": true, "kinetic_energy": "S 84%, Nb 16%", "motion": "stretches Nb–S"}, {"frequency_cm-1": 255, "symmetry": "Bu (⊥ b)", "relative_intensity": 0, "raman_active": false, "kinetic_energy": "S 98%", "motion": "turns S₂ groups"}, {"frequency_cm-1": 262, "symmetry": "Au (∥ b)", "relative_intensity": 0, "raman_active": false, "kinetic_energy": "S 97%", "motion": "turns S₂ groups"}, {"frequency_cm-1": 264, "symmetry": "Ag", "relative_intensity": null, "raman_active": true, "kinetic_energy": "S 98%", "motion": "turns S₂ groups"}, {"frequency_cm-1": 277, "symmetry": "Bg", "relative_intensity": null, "raman_active": true, "kinetic_energy": "S 98%", "motion": "turns S₂ groups"}, {"frequency_cm-1": 278, "symmetry": "Au (∥ b)", "relative_intensity": 0, "raman_active": false, "kinetic_energy": "S 90%", "motion": "shifts S₂ groups"}, {"frequency_cm-1": 283, "symmetry": "Bu (⊥ b)", "relative_intensity": 0, "raman_active": false, "kinetic_energy": "S 96%", "motion": "turns S₂ groups"}, {"frequency_cm-1": 290, "symmetry": "Bg", "relative_intensity": null, "raman_active": true, "kinetic_energy": "S 99%", "motion": "shifts S₂ groups"}, {"frequency_cm-1": 295, "symmetry": "Bu (⊥ b)", "relative_intensity": 0, "raman_active": false, "kinetic_energy": "S 96%", "motion": "shifts S₂ groups"}, {"frequency_cm-1": 297, "symmetry": "Ag", "relative_intensity": null, "raman_active": true, "kinetic_energy": "S 99%", "motion": "stretches Nb–S"}, {"frequency_cm-1": 301, "symmetry": "Bg", "relative_intensity": null, "raman_active": true, "kinetic_energy": "S 99%", "motion": "turns S₂ groups"}, {"frequency_cm-1": 303, "symmetry": "Ag", "relative_intensity": null, "raman_active": true, "kinetic_energy": "S 91%", "motion": "stretches Nb–S"}, {"frequency_cm-1": 305, "symmetry": "Au (∥ b)", "relative_intensity": 0, "raman_active": false, "kinetic_energy": "S 100%", "motion": "turns S₂ groups"}, {"frequency_cm-1": 319, "symmetry": "Bg", "relative_intensity": null, "raman_active": true, "kinetic_energy": "Nb 58%, S 42%", "motion": "stretches Nb–S"}, {"frequency_cm-1": 321, "symmetry": "Ag", "relative_intensity": null, "raman_active": true, "kinetic_energy": "Nb 55%, S 45%", "motion": "stretches Nb–S"}, {"frequency_cm-1": 329, "symmetry": "Bu (⊥ b)", "relative_intensity": 100, "raman_active": false, "kinetic_energy": "S 55%, Nb 45%", "motion": "stretches Nb–S"}, {"frequency_cm-1": 329, "symmetry": "Au (∥ b)", "relative_intensity": 0, "raman_active": false, "kinetic_energy": "S 64%, Nb 36%", "motion": "stretches Nb–S"}, {"frequency_cm-1": 329, "symmetry": "Ag", "relative_intensity": null, "raman_active": true, "kinetic_energy": "S 59%, Nb 41%", "motion": "stretches Nb–S"}, {"frequency_cm-1": 343, "symmetry": "Au (∥ b)", "relative_intensity": 6, "raman_active": false, "kinetic_energy": "S 53%, Nb 47%", "motion": "stretches Nb–S"}, {"frequency_cm-1": 344, "symmetry": "Bg", "relative_intensity": null, "raman_active": true, "kinetic_energy": "Nb 53%, S 47%", "motion": "stretches Nb–S"}, {"frequency_cm-1": 350, "symmetry": "Bu (⊥ b)", "relative_intensity": 5, "raman_active": false, "kinetic_energy": "S 55%, Nb 45%", "motion": "stretches Nb–S"}, {"frequency_cm-1": 355, "symmetry": "Bg", "relative_intensity": null, "raman_active": true, "kinetic_energy": "Nb 52%, S 48%", "motion": "stretches Nb–S"}, {"frequency_cm-1": 374, "symmetry": "Bu (⊥ b)", "relative_intensity": 0, "raman_active": false, "kinetic_energy": "S 62%, Nb 38%", "motion": "stretches Nb–S"}, {"frequency_cm-1": 378, "symmetry": "Ag", "relative_intensity": null, "raman_active": true, "kinetic_energy": "S 60%, Nb 40%", "motion": "stretches Nb–S"}, {"frequency_cm-1": 387, "symmetry": "Au (∥ b)", "relative_intensity": 0, "raman_active": false, "kinetic_energy": "S 62%, Nb 38%", "motion": "stretches Nb–S"}, {"frequency_cm-1": 524, "symmetry": "Bg", "relative_intensity": null, "raman_active": true, "kinetic_energy": "S 98%", "motion": "stretches S–S"}, {"frequency_cm-1": 524, "symmetry": "Ag", "relative_intensity": null, "raman_active": true, "kinetic_energy": "S 99%", "motion": "stretches S–S"}, {"frequency_cm-1": 529, "symmetry": "Bu (⊥ b)", "relative_intensity": 0, "raman_active": false, "kinetic_energy": "S 99%", "motion": "stretches S–S"}, {"frequency_cm-1": 529, "symmetry": "Au (∥ b)", "relative_intensity": 0, "raman_active": false, "kinetic_energy": "S 98%", "motion": "stretches S–S"}, {"frequency_cm-1": 530, "symmetry": "Bu (⊥ b)", "relative_intensity": 25, "raman_active": false, "kinetic_energy": "S 97%", "motion": "stretches S–S"}, {"frequency_cm-1": 533, "symmetry": "Bg", "relative_intensity": null, "raman_active": true, "kinetic_energy": "S 99%", "motion": "stretches S–S"}, {"frequency_cm-1": 535, "symmetry": "Au (∥ b)", "relative_intensity": 0, "raman_active": false, "kinetic_energy": "S 99%", "motion": "stretches S–S"}, {"frequency_cm-1": 536, "symmetry": "Ag", "relative_intensity": null, "raman_active": true, "kinetic_energy": "S 100%", "motion": "stretches S–S"}]}, "structure": {"cell": {"a": 13.261, "b": 10.491, "c": 7.012, "beta": 112.78}, "sites": [["Nb", "8f", 0.133, 0.2516, 0.3828], ["S", "8f", 0.0114, 0.1539, 0.019], ["S", "8f", 0.03, 0.3488, 0.0361], ["S", "8f", 0.2265, 0.3099, 0.7564], ["S", "8f", 0.2474, 0.4407, 0.5558]], "relaxed_in": "r²SCAN+rVV10", "starting_structure": "a guess, made by putting other elements into another crystal's structure, and relaxing or resizing it with learned potentials"}, "ground_state": {"method": "r²SCAN+rVV10", "program": "dft", "energy_above_hull_meV_per_atom": 16, "magnetic_order": "none"}, "notes_on_the_results": {"notes": ["The Born charges, as means over directions and each element's atoms, are 1.47 for Nb and −0.37 for S. A line's dipole needn't follow from the mean Born charges, since their principal values run from 0.12 to 3.09 for Nb and from −1.14 to 0.55 for S.", "The remaining notes are on the crystal's structure and ground state.", "Learned potentials relaxed some other structures of this formula and put them higher, and DFT didn't calculate them, so one may still be lower.", "At its size, the gap in r²SCAN+rVV10 is typically 20 to 40% too narrow, by our tests, and can be under half the real one."]}, "run_times": {"this_property": ["r²SCAN+rVV10 finite-difference Γ-point phonons with their ground state (20 atoms, 60 k-points): 4.7 min on 16 vCPUs (AMD EPYC).", "r²SCAN DFPT permittivity and Born charges with their ground state (20 atoms, 60 k-points, further k-points of its own for the field's response): 86 s on 16 vCPUs (AMD EPYC).", "Together these used 97 vCPU-minutes."]}}